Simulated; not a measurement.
{"formula": "AuScS2", "space_group": "R3m", "property": "Bader charges", "method": {"name": "r²SCAN, with Bader's analysis of the density", "program": "our DFT code", "known_error": "In our tests on over 100 crystals, our DFT code's and VASP's mean charges of an element differed by 0.01 e in the median, and by about 0.3 e at most, in perchlorates, where our DFT code's match a calculation with all the electrons."}, "notes": ["A Bader charge is not an oxidation state: in a salt it's usually smaller, and in an alloy it also counts how the atoms share the space.", "Our own script averages the atoms' charges, and gives any maximum of the density on a bond between two like atoms of a non-metal or metalloid to those atoms.", "The values leave out spin–orbit coupling."], "caution": "The crystal's structure or ground state is in some doubt; see the notes after the results.", "structure": {"cell": {"a": 3.737, "c": 20.407}, "sites": [["Au", "3a", 0, 0, 0], ["Sc", "3a", 0, 0, 0.1524], ["S", "3a", 0, 0, 0.4129], ["S", "3a", 0, 0, 0.886]], "relaxed_in": "r²SCAN", "starting_structure": "a guess, made by putting other elements into another crystal's structure, and relaxing or resizing it with learned potentials"}, "values": {"mean_charges_e": {"Au": 0.23, "Sc": 1.84, "S": -1.04}, "mean_basin_volumes_Å3": {"Au": 24.0, "Sc": 10.0, "S": 24.1}}, "ground_state": {"method": "r²SCAN", "program": "our DFT code", "energy_above_hull_meV_per_atom": 162, "magnetic_order": "none"}, "notes_on_the_results": {"notes": ["The remaining notes are on the crystal's structure and ground state.", "Learned potentials relaxed some other structures of this formula and put them higher, and DFT didn't calculate them, so one may still be lower.", "At its size, the gap in r²SCAN is typically 20 to 40% too narrow, by our tests, and can be under half the real one."]}, "run_times": {"this_property": ["Our DFT code, r²SCAN single point with Bader charges (4 atoms, 500 k-points): 7 s on 4 vCPUs (AMD EPYC)."]}}